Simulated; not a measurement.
{"formula": "RaGa2Sb2O7", "space_group": "R32", "property": "orbital make-up of the electronic states", "method": {"name": "r²SCAN, with Löwdin's projections of the states", "program": "our DFT code", "known_error": "In our tests on 61 crystals, our DFT code and VASP agreed within 0.05 eV on a centre and 1 point on a share nine times in ten, but another choice of orbitals often changes a share by 10 to 60% of itself, and typically moves a centre by 0.1 eV, or by 0.3 for an early metal's d and 0.7 for a metal's p."}, "notes": ["Our DFT code projects the states on free atoms' orbitals, made orthogonal by Löwdin's method, and our own script averages over energy, so counts and shares are approximate.", "A shell's centre is the mean energy of the middle 80% of its filled states, over all its element's atoms, and its marks are the means around their 10% and 90% points. Its count includes its share of the bonds, so a formally empty shell has one too.", "What a shell has below the lowest energy that is counted, as in the 2s bands of N, O and F, is left out, so its count can be short.", "Energies are from the valence-band top, and states are counted down to −12 eV, or −17 for Ga 4s and Sb 5s. A shell may have gaps between its marks, so its centre is a mean and needn't be a level. Weight in a distant band can pull a mark far out, and the centre too.", "The shares of the highest filled and the lowest empty state are means over any states that are degenerate with them. Those within 0.3 eV can differ, since a flatter band nearby can outweigh that state.", "The rest of the states lies in shells that aren't named, such as most elements' outer s, or in no orbital, as between the atoms. Most metals' empty p shells aren't projected on, so their neighbours' counts and shares take in part of that weight.", "The empty d shell of Ra is projected on for the shares, and not for the counts.", "The d shell of Ra is wide enough to take in part of the neighbours' states, so its weight in the filled states can be too high.", "These states are calculated without spin–orbit coupling, which would split Sb 5p.", "The remaining notes are on the crystal's structure and ground state.", "Nearly all the compounds of Ra from which the hull is built are copies of like elements' compounds, so a missing competing phase is likelier than usual.", "The gap in r²SCAN is typically 20 to 30% too narrow, by our tests."], "structure": {"cell": {"a": 5.567, "c": 25.042}, "sites": [["Ra", "3a", 0, 0, 0], ["Ga", "6c", 0, 0, 0.4286], ["Sb", "6c", 0, 0, 0.2223], ["O", "3b", 0, 0, 0.5], ["O", "18f", 0.0086, 0.4154, 0.9316]], "relaxed_in": "r²SCAN", "starting_structure": "a guess, made by putting other elements into another crystal's structure, with its cell estimated from like compounds, by learned potentials and a fit to DFT's volumes"}, "values": {"filled_shells": {"Ga 4s": {"electrons_per_atom": 0.5, "centre_eV": -5.7, "lower_mark_eV": -7.6, "upper_mark_eV": -4.2}, "Ga 4p": {"electrons_per_atom": 0.8, "centre_eV": -3.39, "lower_mark_eV": -5.7, "upper_mark_eV": -1.7}, "Sb 5s": {"electrons_per_atom": 1.4, "centre_eV": -5.69, "lower_mark_eV": -8.2, "upper_mark_eV": -0.3}, "Sb 5p": {"electrons_per_atom": 1.6, "centre_eV": -2.9, "lower_mark_eV": -4.6, "upper_mark_eV": -0.3}, "O 2p": {"electrons_per_atom": 5.0, "centre_eV": -2.33, "lower_mark_eV": -5.4, "upper_mark_eV": -0.6}}, "shares_within_0.3_eV_of_the_valence_band_top_percent": {"O 2p": 65, "Sb 5p": 16, "Sb 5s": 15, "Ra 6d": 2, "the rest": 3}, "shares_within_0.3_eV_of_the_conduction_band_bottom_percent": {"Sb 5p": 53, "O 2p": 19, "Ra 6d": 7, "Ga 4p": 4, "Ga 4s": 3, "the rest": 15}, "shares_of_the_highest_filled_state_percent": {"O 2p": 59, "Sb 5s": 22, "Sb 5p": 16, "Ga 4p": 1, "the rest": 3}, "shares_of_the_lowest_empty_state_percent": {"Sb 5p": 53, "O 2p": 18, "Ra 6d": 7, "Ga 4p": 4, "Ga 4s": 2, "the rest": 15}}, "ground_state": {"method": "r²SCAN", "program": "our DFT code", "energy_above_hull_meV_per_atom": 0, "magnetic_order": "none"}, "run_times": {"this_property": ["Our DFT code, r²SCAN single point with density of states, 2 runs (12 atoms, 6×6×6 k-mesh, 12×12×12 k-mesh for the density of states): 57 to 61 s each on 16 vCPUs (Intel Xeon).", "Of these, the runs added for the analysis of the shells (methods run: r²SCAN) used 15 vCPU-minutes.", "Of these, the runs added for the analysis of the band edges (methods run: r²SCAN) used 16 vCPU-minutes.", "A calculation may also rest on runs that weren't added for it."]}}